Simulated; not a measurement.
{"formula": "FrGaGe", "space_group": "P-6m2", "property": "relaxed structure and formation energy", "method": {"name": "r²SCAN", "program": "dft", "known_error": "On alloys and other crystals with few anions or none in our tests, it missed measured formation enthalpies by 0.05 eV per atom and volumes by 1.5% on average."}, "notes": ["A learned potential took the relaxation's first steps, and DFT finished it. No distortion of lower symmetry was looked for, except any that an order of spins or orbitals brings, so the crystal may be unstable against one.", "The values with spin–orbit coupling rest on a further run, with no atom moved. All the others leave it out.", "The hull is built from a list of measured and predicted phases of these elements, in the same method. Most of those were relaxed by a learned potential and then loosely by DFT, which in a few left the potential's cell as it was.", "Rough estimates, from structures that learned potentials relaxed, put some other structures of this formula higher, and DFT didn't calculate them.", "Nearly all the compounds of Fr from which the hull is built are copies of like elements' compounds, so a missing competing phase is likelier than usual.", "Francium has no stable isotope, so this crystal is radioactive."], "caution": "Some of these results are doubtful; see the notes after them.", "values": {"formation_energy_eV_per_atom": -0.199, "energy_above_hull_meV_per_atom": 0, "band_gap_eV": 0.0, "states_at_fermi_level_per_eV_per_atom": 0.016, "unenhanced_sommerfeld_coefficient_mJ_per_K2_per_mol_of_atoms": 0.04, "density_g_per_cm3": 6.04, "volume_Å3_per_atom": 33.47, "magnetic_order": "none", "formation_energy_with_spin_orbit_eV_per_atom": -0.205, "band_gap_with_spin_orbit_eV": 0.0, "states_at_fermi_level_with_spin_orbit_per_eV_per_atom": 0.02, "dimensions_of_bonding": 3, "is_polar": false, "nearest_neighbours_Å": {"Ga–Ge": 2.47, "Fr–Ga": 4.02}, "neighbours": {"Fr": "6 Ga at 4.02 Å, 6 Ge at 4.02 Å and 6 Fr at 4.27 Å", "Ga": "3 Ge at 2.47 Å and 6 Fr at 4.02 Å", "Ge": "3 Ga at 2.47 Å and 6 Fr at 4.02 Å"}, "lowest_mixture_of_other_formulas": [{"formula": "FrGe", "space_group": "P-43n", "share_of_atoms": 0.571, "formation_energy_eV_per_atom": -0.252, "structure_is_by_analogy": true}, {"formula": "FrGa7", "space_group": "R-3m", "share_of_atoms": 0.381, "formation_energy_eV_per_atom": -0.133, "structure_is_by_analogy": true}, {"formula": "Ge", "share_of_atoms": 0.048}], "energy_above_that_mixture_meV_per_atom": -4}, "structure": {"cell": {"a": 4.272, "c": 6.352}, "sites": [["Fr", "1a", 0, 0, 0], ["Ga", "1d", "1/3", "2/3", 0.5], ["Ge", "1f", "2/3", "1/3", 0.5]], "relaxed_in": "r²SCAN", "before_relaxation": {"source": "a guess, made by putting other elements into another crystal's structure, with its cell estimated from like compounds, by learned potentials and a fit to DFT's volumes", "space_group": "P-6m2", "cell": {"a": 4.284, "c": 6.295}, "sites": [["Fr", "1a", 0, 0, 0], ["Ga", "1d", "1/3", "2/3", 0.5], ["Ge", "1f", "2/3", "1/3", 0.5]]}}, "notes_on_the_results": {"notes": ["The states at the Fermi level are averaged over about 0.1 eV. The mesh of k-points doesn't resolve so few, so they and the Sommerfeld coefficient are only rough.", "The formation energy is relative to bcc Fr (a calculated form, as the solid has never been made), α-Ga and diamond Ge.", "The relaxed crystal is itself among the listed phases, one built by analogy with a form of CsGaGe.", "No moments survive from a start with parallel spins.", "Any gap is under 0.05 eV, as the valence and conduction bands touch or nearly do.", "With spin–orbit coupling it has no gap, as the valence and conduction bands overlap by at least 0.08 eV.", "Its bands, in r²SCAN, touch or overlap only slightly, and that functional can close a real gap."]}, "run_times": {"relaxation_and_ground_state": ["The learned potential PET-MAD, first guess at the structure, which DFT may not use (3 atoms): 10 s on 4 vCPUs (AMD EPYC).", "r²SCAN single point, 3 runs (3 atoms): from 6 s (384 k-points, light settings) to 13 s (384 k-points, spin-polarised, light settings) on 4 vCPUs (AMD EPYC), summing to 32 s.", "r²SCAN relaxation (3 atoms, 486 k-points, 4 steps): 28 s on 4 vCPUs (AMD EPYC).", "r²SCAN relaxation (3 atoms, 2,816 k-points, 4 steps): 24 s on 16 vCPUs (AMD EPYC).", "r²SCAN single point with band energies, 3 runs (3 atoms, 320 k-points): from 7 s (bands at 9 k-points) to 38 s (bands at 551 k-points) on 4 vCPUs (AMD EPYC), summing to 59 s.", "r²SCAN single point with density of states (3 atoms, 1,764 k-points): 28 s on 4 vCPUs (AMD EPYC).", "r²SCAN+SOC single point with density of states (3 atoms, 1,764 k-points): 28 s on 16 vCPUs (AMD EPYC).", "r²SCAN+SOC single point with band energies (3 atoms, 1,764 k-points, bands at 9 k-points): 20 s on 16 vCPUs (AMD EPYC).", "Together these used 30 vCPU-minutes."]}}